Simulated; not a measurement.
{"formula": "Sc5Pd2Al4", "space_group": "Pbam", "property": "orbital make-up of the electronic states", "method": {"name": "r²SCAN, with Löwdin's projections of the states", "program": "our DFT code", "known_error": "In our tests on 61 crystals, our DFT code and VASP agreed within 0.05 eV on a centre and 1 point on a share nine times in ten, but another choice of orbitals often changes a share by 10 to 60% of itself, and typically moves a centre by 0.1 eV, or by 0.3 for an early metal's d and 0.7 for a metal's p."}, "notes": ["Our DFT code projects the states on free atoms' orbitals, made orthogonal by Löwdin's method, and our own script averages over energy, so counts and shares are approximate.", "A shell's centre is the mean energy of the middle 80% of its filled states, over all its element's atoms, and its marks are the means around their 10% and 90% points. Its count includes its share of the bonds, so a formally empty shell has one too.", "Energies are from the Fermi level, and states are counted down to −12 eV, or −17 for Sc 3d and Al 3p. A shell may have gaps between its marks, so its centre is a mean and needn't be a level. Weight in a distant band can pull a mark far out, and the centre too.", "Densities of states are of both spins, and are converged to about 5%, except beside narrow peaks and in dips. Those at the Fermi level are averaged over about 0.1 eV, so beside a steep edge they take in its tail.", "The rest of the states lies in shells that aren't named, such as most elements' outer s, or in no orbital, as between the atoms. Most metals' empty p shells aren't projected on, so their neighbours' counts and shares take in part of that weight.", "The d shell of Sc is wide enough to take in part of the neighbours' states, so its weight in the filled states and at the Fermi level can be too high."], "values": {"filled_shells": {"Sc 3d": {"electrons_per_atom": 1.8, "centre_eV": -1.95, "lower_mark_eV": -4.8, "upper_mark_eV": -0.3}, "Pd 4d": {"electrons_per_atom": 9.2, "centre_eV": -4.01, "lower_mark_eV": -4.8, "upper_mark_eV": -2.9}, "Al 3p": {"electrons_per_atom": 2.5, "centre_eV": -2.4, "lower_mark_eV": -5.4, "upper_mark_eV": -0.6}}, "states_at_the_fermi_level_per_eV_per_atom": 0.6, "mean_states_per_eV_per_atom_in_ranges_from_the_fermi_level": {"−1.5 to 0 eV": 0.57, "−0.3 to 0 eV": 0.48, "0 to 0.3 eV": 0.55, "0 to 1.5 eV": 0.69}, "shares_at_the_fermi_level_percent": {"Sc 3d": 64, "Al 3p": 20, "Pd 4d": 3, "the rest": 13}, "states_at_the_fermi_level_per_eV_per_atom_of_its_element": {"Sc 3d": 0.84, "Pd 4d": 0.11, "Al 3p": 0.32}}, "structure": {"cell": {"a": 7.433, "b": 16.98, "c": 3.286}, "sites": [["Sc", "2a", 0, 0, 0], ["Sc", "4g", 0.1242, 0.4238, 0], ["Sc", "4g", 0.2411, 0.2176, 0], ["Pd", "4h", 0.0302, 0.3062, 0.5], ["Al", "4h", 0.0748, 0.8506, 0.5], ["Al", "4h", 0.2104, 0.5704, 0.5]], "relaxed_in": "r²SCAN", "starting_structure": "a guess, made by putting other elements into another crystal's structure, and relaxing or resizing it with learned potentials"}, "ground_state": {"method": "r²SCAN", "program": "our DFT code", "energy_above_hull_meV_per_atom": 3, "magnetic_order": "none"}, "notes_on_the_results": {"notes": ["Within 1.5 eV of the Fermi level the density of states, per eV and atom and averaged over about 0.1 eV, is highest (1.04) at +1.25 eV. Within 1.5 eV of the Fermi level it is lowest (0.43) at +0.55 eV."]}, "run_times": {"this_property": ["Our DFT code, r²SCAN single point with density of states (22 atoms, 165 k-points, 720-point k-mesh for the density of states): 61 s on 16 vCPUs (AMD EPYC)."]}}